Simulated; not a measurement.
{"series": "The ideal strength of C40 crystals in tension along [1 0 -1 0]", "what_changes": "the crystal", "about": "These values are gathered from the members' own records, and the series may have further members that aren't given here. A pair of members is compared in the methods that have both. The methods disagree on it if two put it in opposite orders, each by more than any stated margin, and it's otherwise too close to tell if one is within that margin. Signs are counted likewise. A percentage is null where the mean size is within the margin. Agreement between methods doesn't show that they're right.", "quantities": [{"quantity": "the peak stress, in GPa", "methods_and_checks": [{"for": ["C40 TiSi2", "C40 VSi2", "C40 NbSi2", "C40 MoSi2", "C40 TaSi2"], "about": "The ideal strength is the first peak of the true stress against the engineering strain, along a path that keeps the cell's periodicity and the symmetry that the load leaves. It is an upper bound for a crystal with no defects, and real ones usually fail far below it. Each functional followed its own path in VASP 6.6.1 (a patched build). On the cases calculated so far, the main method missed its check against published measurements, most of them taken from abstracts or at second hand: the limit in tension should be at least the strength of the best whiskers, nanowires and sheets, and was 2.4 times that at the median of 31 axes. But it was over 10% below in 5, mostly fcc metals along [1 1 0], whose measurements are themselves doubtful. Over all, the order was right in 84% of the pairs whose measurements differ by over 30%."}, {"for": ["C40 CrSi2"], "about": "The ideal strength is the first peak of the true stress against the engineering strain, along a path that keeps the cell's periodicity and the symmetry that the load leaves. It is an upper bound for a crystal with no defects, and real ones usually fail far below it. Each functional followed its own path in VASP 6.6.1 (a patched build), but any value of HSE06's is an estimate from a single point. On the cases calculated so far, the main method missed its check against published measurements, most of them taken from abstracts or at second hand: the limit in tension should be at least the strength of the best whiskers, nanowires and sheets, and was 2.4 times that at the median of 31 axes. But it was over 10% below in 5, mostly fcc metals along [1 1 0], whose measurements are themselves doubtful. Over all, the order was right in 84% of the pairs whose measurements differ by over 30%."}], "members": [{"member": "C40 TiSi2", "r2SCAN": 22.8, "PBEsol": 24.4, "RPBE": 21.0}, {"member": "C40 VSi2", "r2SCAN": 26.7, "PBEsol": 26.7, "RPBE": 23.5}, {"member": "C40 CrSi2", "r2SCAN": 27.1, "PBEsol": 25.6, "RPBE": 22.8, "HSE06": 28.2}, {"member": "C40 NbSi2", "r2SCAN": 25.9, "PBEsol": 26.8, "RPBE": 23.5}, {"member": "C40 MoSi2", "note": "This crystal was treated as a metal, though r²SCAN gives it a gap of about 0.2 eV, so no hybrid was run.", "r2SCAN": 25.7, "PBEsol": 25.1, "RPBE": 22.4}, {"member": "C40 TaSi2", "r2SCAN": 25.6, "PBEsol": 26.0, "RPBE": 22.8}], "agreement": {"margin": 0.2, "all methods": {"on_each_member's_sign": {"agree": 6, "disagree": 0}, "on_each_pair's_order": {"agree": 9, "disagree": 3, "too_close_to_tell": 3}}, "PBEsol against r2SCAN": {"on_each_member's_sign": {"agree": 6, "disagree": 0}, "on_each_pair's_order": {"agree": 9, "disagree": 3, "too_close_to_tell": 3}, "mean_difference": 0.133, "mean_absolute_difference_as_percent_of_the_mean_size": 3.3, "mean_absolute_difference_in_changes_between_members_as_percent_of_their_mean_size": 81.6}, "RPBE against r2SCAN": {"on_each_member's_sign": {"agree": 6, "disagree": 0}, "on_each_pair's_order": {"agree": 9, "disagree": 2, "too_close_to_tell": 4}, "mean_difference": -2.97, "mean_absolute_difference_as_percent_of_the_mean_size": 11.6, "mean_absolute_difference_in_changes_between_members_as_percent_of_their_mean_size": 62.4}}}, {"quantity": "the strain at the peak, in per cent", "methods_and_checks": [{"for": ["C40 TiSi2", "C40 VSi2", "C40 NbSi2", "C40 MoSi2", "C40 TaSi2"], "about": "The ideal strength is the first peak of the true stress against the engineering strain, along a path that keeps the cell's periodicity and the symmetry that the load leaves. It is an upper bound for a crystal with no defects, and real ones usually fail far below it. Each functional followed its own path in VASP 6.6.1 (a patched build). On the cases calculated so far, the main method missed its check against published measurements, most of them taken from abstracts or at second hand: the limit in tension should be at least the strength of the best whiskers, nanowires and sheets, and was 2.4 times that at the median of 31 axes. But it was over 10% below in 5, mostly fcc metals along [1 1 0], whose measurements are themselves doubtful. Over all, the order was right in 84% of the pairs whose measurements differ by over 30%."}, {"for": ["C40 CrSi2"], "about": "The ideal strength is the first peak of the true stress against the engineering strain, along a path that keeps the cell's periodicity and the symmetry that the load leaves. It is an upper bound for a crystal with no defects, and real ones usually fail far below it. Each functional followed its own path in VASP 6.6.1 (a patched build), but any value of HSE06's is an estimate from a single point. On the cases calculated so far, the main method missed its check against published measurements, most of them taken from abstracts or at second hand: the limit in tension should be at least the strength of the best whiskers, nanowires and sheets, and was 2.4 times that at the median of 31 axes. But it was over 10% below in 5, mostly fcc metals along [1 1 0], whose measurements are themselves doubtful. Over all, the order was right in 84% of the pairs whose measurements differ by over 30%."}], "members": [{"member": "C40 TiSi2", "r2SCAN": 12.5, "PBEsol": 15.0, "RPBE": 13.6}, {"member": "C40 VSi2", "r2SCAN": 15.0, "PBEsol": 16.2, "RPBE": 15.0}, {"member": "C40 CrSi2", "r2SCAN": 15.0, "PBEsol": 15.0, "RPBE": 15.0}, {"member": "C40 NbSi2", "r2SCAN": 15.0, "PBEsol": 16.4, "RPBE": 15.0}, {"member": "C40 MoSi2", "note": "This crystal was treated as a metal, though r²SCAN gives it a gap of about 0.2 eV, so no hybrid was run.", "r2SCAN": 13.9, "PBEsol": 14.0, "RPBE": 13.9}, {"member": "C40 TaSi2", "r2SCAN": 15.0, "PBEsol": 16.3, "RPBE": 15.0}], "agreement": {"margin": 2.0, "all methods": {"on_each_member's_sign": {"agree": 6, "disagree": 0}, "on_each_pair's_order": {"agree": 0, "disagree": 0, "too_close_to_tell": 15}}, "PBEsol against r2SCAN": {"on_each_member's_sign": {"agree": 6, "disagree": 0}, "on_each_pair's_order": {"agree": 0, "disagree": 0, "too_close_to_tell": 15}, "mean_difference": 1.08, "mean_absolute_difference_as_percent_of_the_mean_size": 7.5, "mean_absolute_difference_in_changes_between_members_as_percent_of_their_mean_size": null}, "RPBE against r2SCAN": {"on_each_member's_sign": {"agree": 6, "disagree": 0}, "on_each_pair's_order": {"agree": 0, "disagree": 0, "too_close_to_tell": 15}, "mean_difference": 0.183, "mean_absolute_difference_as_percent_of_the_mean_size": 1.3, "mean_absolute_difference_in_changes_between_members_as_percent_of_their_mean_size": null}}}]}